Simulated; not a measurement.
{"film": "amorphous In–Ga–Zn oxide (In:Ga:Zn = 3:2:1)", "defect": "an added H₂ molecule", "series": "H₂ molecules in amorphous In–Ga–Zn oxide (In:Ga:Zn = 3:2:1), from site to site", "method": "Plane-wave PAW DFT in our DFT code, at the one k-point (¼, ¼, ¼) and at the film's own fixed lattice. r²SCAN found the structures, with the middle of a smooth cutoff at 330 eV in the searches and then at 540 eV. HSE06, DD-PBE0 and HISS are single points at those structures, at 510 eV. DD-PBE0 has 1/ε∞ = 0.267 of exact exchange, by the film's calculated ε∞, and HISS is a double range-separated hybrid. An even number of electrons was relaxed without spin, and then tested for a lower magnetic state in r²SCAN, but in the hybrids only at saddles with a narrow gap. \"HSE06, relaxed\" is no single point, but has each structure converged again in HSE06. At each charge DFT relaxed starting structures about the site, and for a full shell that stayed there a learned potential proposed more. The lowest form at the site was taken, which needn't be the lowest in the cell. Where hops were searched, it then settled, step by step, into any lower minimum that it reaches with its electrons kept, either over less than 0.2 eV or, if that minimum is no hop away, by a way no higher than its lowest hop. Values are for the settled form unless they say otherwise. Only intact H₂ was searched, and a split pair may lie lower. Its turning is treated as a harmonic vibration, which is crude in a wide void. A hop moves an O or H by over 1.5 Å to another site, or changes what an H is bonded to. It keeps any trapped electrons at every minimum and saddle on its way, and in r²SCAN has a barrier back of at least 0.15 eV. Its barrier is r²SCAN's highest saddle over the start, with no zero-point energy or correction for images. Where it has several, those within 0.1 eV of that one were tested too, and some lower ones, as where its prefactor is large. Its rate adds the waiting time over any of them that lengthens the wait by a quarter or more in some method. An untested one may still be the slowest. A rate is along that one way, and counts no time in any minimum but the start. A hop's end may fall further. A single hop may be undone, so these aren't the activation energies of diffusion. Climbing-image nudged elastic bands (NEBs) ran towards the likeliest neighbouring minima. A saddle was sought at each hump, and any that converged was relaxed down both sides, until saddles, or NEBs with no hump, joined the two ends, or a few rounds had run. The lowest hops found are given, with each sort of end in turn. Rates are from harmonic transition-state theory with quantum modes and no thermal expansion, times Skodje and Truhlar's tunnelling factor for a parabolic barrier. A prefactor is one saddle's rate divided by exp(−barrier/kT), so it includes the zero-point energy, which the barrier leaves out. Every method's rate has r²SCAN's prefactor, in which any other mode within 15 cm⁻¹ of zero counts as 15. The modes are the whole cell's, at the lower cutoff. Structures and charges are r²SCAN's. In, Ga and Zn count as bonded to O within 2.65, 2.35 and 2.5 Å, and to H within 2.45, 2.2 and 2.25. A bond to O is broken or made if it passes that by 0.15 Å on both sides. Coordinates are in Å from the O, the vacant site, the H or the middle of two H.", "film's_making": "The film is modelled by 8 cubic, periodic and stoichiometric cells of 174 atoms, with no surface and no hydrogen of their own. A learned potential cooled each from a melt, at 10 K/ps from 1,900 to 700 K, at no pressure. r²SCAN relaxed the cells to zero pressure, though a cube keeps a shear stress of about 1 GPa, and aged them: it put a vacancy (neutral, and +2) or a proton at each O, or a hydride beside each metal atom, relaxed, undid that and relaxed again, and kept any form that was over 0.04 eV lower with no O–O or metal–metal bond. A wider search can still find lower ones. A sputtered or ALD film isn't made so, and its structure may differ.", "known_errors": "At 34 sites r²SCAN's search was repeated with twice the effort and another seed. Of their 50 lowest barriers, 37 stayed within 0.05 eV. The rest moved by a median of 24%, and three several-fold, mostly as the defect began in another form. At the full cutoff and with opposite finite differences, 12 hops' r²SCAN prefactors moved by 0.08 of a decade (root mean square; 20%), but the harmonic approximation itself wasn't tested. Converged again in cells eight times as large, in r²SCAN at the lower cutoff, 61 barriers moved by 0.10 eV (root mean square; 12% of their mean), and most where the defect rearranges the film widely. Nine more had saddles whose filled level lay over r²SCAN's conduction edge or within 0.3 eV of it, and at least four of those ionised. Even with their electrons kept at the defect, the nine fell by 25% on average (17% in HSE06 at those structures), and two by over 75%. At the same structures, 31 r²SCAN barriers differed in VASP by 0.05 eV (root mean square; 6%). Against the RPA at the same structures, 36 barriers of defects with H were on average 12% lower in r²SCAN, and 7 to 8% in HSE06 and DD-PBE0, while HISS's scattered by 12%. For 24 of bare vacancies, the root mean square difference was 5% in HSE06 and DD-PBE0, 10% in r²SCAN and 14% in HISS.", "lab_check": "We found no measured barrier or rate that is known to be this defect's, so these values are unchecked. Models of films' anneals and transistors' drift that were built on like calculations have missed their tests against measurements.", "cell": {"atoms": "In36 Ga24 Zn12 O102", "side_Å": 13.09, "film's_density_g/cm³": 6.15}, "site": "cell 6, site 107, an O that was chosen beside its cell's widest void", "charges": [{"charge": "0", "start": {"hydrogen_is": "H₂", "hydrogen": [{"nearest_O_Å": 2.512, "other_H_Å": 0.746, "Bader_charge_e": -0.02}, {"nearest_O_Å": 2.3, "other_H_Å": 0.746, "Bader_charge_e": 0.0}]}, "search": "33 relaxations at neighbouring places, 29 NEBs and 32 saddles", "hops": [{"hop": "from H₂ to one H on metal and a hydroxyl", "saddles_on_the_way": 1, "H_moves_Å": [0.85, 1.28], "film's_change": {"furthest_move": "In by 0.73 Å", "move_over_0.5_Å": "1 In", "bonds_broken": "1 In–O"}, "saddle": {"its_unstable_mode_moves_most": "H", "hydrogen": [{"nearest_O_Å": 2.234, "its_metals": "In at 2.05 Å (4 O)", "other_H_Å": 0.977, "Bader_charge_e": -0.42}, {"nearest_O_Å": 1.267, "next_O_Å": 2.59, "between_those_O_Å": 2.84, "nearest_O's_metals": "Ga at 2.01 Å (5 O), In at 2.17 Å (5 O), In at 2.19 Å (6 O)", "other_H_Å": 0.977, "Bader_charge_e": 0.4}], "atoms_within_3.5_Å_of_the_moving_H_xyz": "H 0.00 0.00 0.00; H 0.57 0.38 -0.70; O -0.53 -0.61 0.97; Ga 0.80 -2.12 0.86; O -0.76 2.21 1.12; O -1.92 -0.87 -1.52; In 0.13 0.73 2.57; O 0.72 -2.38 -0.99; In -2.45 -1.46 0.43; Ga -0.49 -1.77 -2.25; In 1.31 1.26 -2.40; O 1.78 -1.19 2.16; Ga -0.45 3.02 -0.47; O -1.14 2.29 -1.99; O 1.34 2.86 -1.02; O 0.17 -0.43 -3.38", "imaginary_wavenumber_cm⁻¹": 782}, "end": {"hydrogen_is": "one H on metal and a hydroxyl", "hydrogen": [{"nearest_O_Å": 2.485, "its_metals": "In at 1.82 Å (4 O)", "other_H_Å": 1.596, "Bader_charge_e": -0.47}, {"nearest_O_Å": 0.989, "next_O_Å": 2.4, "between_those_O_Å": 2.81, "nearest_O's_metals": "Ga at 2.11 Å (5 O), In at 2.20 Å (5 O), In at 2.25 Å (6 O)", "other_H_Å": 1.596, "Bader_charge_e": 0.58}]}, "end_over_the_start_eV": {"r²SCAN": 0.43, "HSE06": 0.35, "DD-PBE0": 0.35, "HISS": 0.37, "HSE06, relaxed": 0.36}, "barrier_eV": {"r²SCAN": 0.67, "HSE06": 0.71, "DD-PBE0": 0.73, "HISS": 0.83, "HSE06, relaxed": 0.72}, "barrier's_range_across_methods": {"eV": 0.16, "percent_of_their_mean": 21}, "zero-point_change_eV": -0.04, "rates": {"100 °C": {"prefactor_THz": 3.4, "log10_of_the_rate_per_second": {"r²SCAN": 3.4, "HSE06": 3.0, "DD-PBE0": 2.7, "HISS": 1.3, "HSE06, relaxed": 2.8}, "range_in_decades": 2.1, "H's_rate_over_D's": 3.1}, "250 °C": {"prefactor_THz": 1.4, "log10_of_the_rate_per_second": {"r²SCAN": 5.7, "HSE06": 5.3, "DD-PBE0": 5.2, "HISS": 4.2, "HSE06, relaxed": 5.2}, "range_in_decades": 1.5, "H's_rate_over_D's": 2.5}, "400 °C": {"prefactor_THz": 0.87, "log10_of_the_rate_per_second": {"r²SCAN": 6.9, "HSE06": 6.6, "DD-PBE0": 6.5, "HISS": 5.7, "HSE06, relaxed": 6.5}, "range_in_decades": 1.2, "H's_rate_over_D's": 2.2}}}, {"hop": "from H₂ to one H on metal and a hydroxyl", "saddles_on_the_way": 1, "H_moves_Å": [2.12, 1.92], "film's_change": {"furthest_move": "O by 0.48 Å", "bonds_broken": "1 In–O", "bonds_made": "2 In–O"}, "saddle": {"its_unstable_mode_moves_most": "H", "hydrogen": [{"nearest_O_Å": 1.185, "next_O_Å": 2.69, "between_those_O_Å": 3.16, "nearest_O's_metals": "Ga at 1.91 Å (4 O), Ga at 1.99 Å (5 O), In at 2.50 Å (6 O)", "other_H_Å": 1.035, "Bader_charge_e": 0.44}, {"nearest_O_Å": 2.178, "its_metals": "In at 2.02 Å (6 O)", "other_H_Å": 1.035, "Bader_charge_e": -0.45}], "atoms_within_3.5_Å_of_the_moving_H_xyz": "H 0.00 0.00 0.00; H 0.69 0.57 0.51; O -0.88 -0.78 -0.15; Ga -0.87 -0.66 1.83; Ga -2.14 -0.15 -1.44; In 2.59 0.69 -0.16; O 2.16 -1.44 -0.71; In 0.63 -2.77 -0.32; O 0.54 -2.17 1.82; O 1.66 1.86 -1.59; O -1.40 1.22 -2.45; O -2.21 0.67 2.04; O 0.18 0.18 3.15", "imaginary_wavenumber_cm⁻¹": 750}, "end": {"hydrogen_is": "one H on metal and a hydroxyl", "hydrogen": [{"nearest_O_Å": 0.976, "next_O_Å": 2.59, "between_those_O_Å": 3.09, "nearest_O's_metals": "Ga at 1.91 Å (4 O), Ga at 2.23 Å (5 O), In at 2.49 Å (6 O)", "other_H_Å": 1.751, "Bader_charge_e": 0.59}, {"nearest_O_Å": 2.364, "its_metals": "Ga at 1.72 Å (5 O), In at 2.30 Å (6 O)", "other_H_Å": 1.751, "Bader_charge_e": -0.51}]}, "end_over_the_start_eV": {"r²SCAN": 0.54, "HSE06": 0.44, "DD-PBE0": 0.44, "HISS": 0.47, "HSE06, relaxed": 0.43}, "barrier_eV": {"r²SCAN": 0.77, "HSE06": 0.72, "DD-PBE0": 0.73, "HISS": 0.79, "HSE06, relaxed": 0.72}, "barrier's_range_across_methods": {"eV": 0.07, "percent_of_their_mean": 9}, "zero-point_change_eV": -0.03, "rates": {"100 °C": {"prefactor_THz": 16.0, "log10_of_the_rate_per_second": {"r²SCAN": 2.8, "HSE06": 3.5, "DD-PBE0": 3.4, "HISS": 2.6, "HSE06, relaxed": 3.5}, "range_in_decades": 0.9, "H's_rate_over_D's": 2.9}, "250 °C": {"prefactor_THz": 8.1, "log10_of_the_rate_per_second": {"r²SCAN": 5.5, "HSE06": 6.0, "DD-PBE0": 5.9, "HISS": 5.3, "HSE06, relaxed": 6.0}, "range_in_decades": 0.7, "H's_rate_over_D's": 2.4}, "400 °C": {"prefactor_THz": 5.3, "log10_of_the_rate_per_second": {"r²SCAN": 6.9, "HSE06": 7.3, "DD-PBE0": 7.3, "HISS": 6.8, "HSE06, relaxed": 7.3}, "range_in_decades": 0.5, "H's_rate_over_D's": 2.2}}}, {"hop": "H₂ moves to another place", "saddles_on_the_way": 1, "H_moves_Å": [3.27, 4.18], "film's_change": {"furthest_move": "O by 0.22 Å"}, "saddle": {"its_unstable_mode_moves_most": "H", "hydrogen": [{"nearest_O_Å": 1.967, "other_H_Å": 0.744, "Bader_charge_e": -0.02}, {"nearest_O_Å": 1.983, "other_H_Å": 0.744, "Bader_charge_e": -0.02}], "atoms_within_3.5_Å_of_the_moving_H_xyz": "H 0.00 0.00 0.00; H 0.23 0.63 -0.32; O -1.44 -0.92 1.01; O 1.88 -1.31 0.42; Ga -2.44 -0.07 -0.32; O -1.76 1.32 -1.41; O 1.51 2.12 -0.47; In 2.44 0.81 0.85; In 0.25 -2.59 0.76; Zn -0.60 0.43 -2.68; O 1.17 -0.43 -2.60; Ga -1.25 -0.56 2.83; O -0.18 -3.02 -1.37; In -0.15 3.25 -0.96", "imaginary_wavenumber_cm⁻¹": 231}, "end": {"hydrogen_is": "H₂", "hydrogen": [{"nearest_O_Å": 2.231, "its_metals": "Zn at 2.04 Å (4 O)", "other_H_Å": 0.755, "Bader_charge_e": -0.01}, {"nearest_O_Å": 2.051, "its_metals": "Zn at 2.04 Å (4 O)", "other_H_Å": 0.755, "Bader_charge_e": 0.01}]}, "end_over_the_start_eV": {"r²SCAN": 0.53, "HSE06": 0.48, "DD-PBE0": 0.47, "HISS": 0.44, "HSE06, relaxed": 0.48}, "barrier_eV": {"r²SCAN": 0.78, "HSE06": 0.73, "DD-PBE0": 0.73, "HISS": 0.73, "HSE06, relaxed": 0.73}, "barrier's_range_across_methods": {"eV": 0.05, "percent_of_their_mean": 7}, "zero-point_change_eV": 0.04, "rates": {"100 °C": {"prefactor_THz": 1.0, "log10_of_the_rate_per_second": {"r²SCAN": 1.5, "HSE06": 2.1, "DD-PBE0": 2.1, "HISS": 2.2, "HSE06, relaxed": 2.2}, "range_in_decades": 0.7, "H's_rate_over_D's": 1.2}, "250 °C": {"prefactor_THz": 1.2, "log10_of_the_rate_per_second": {"r²SCAN": 4.6, "HSE06": 5.0, "DD-PBE0": 5.1, "HISS": 5.1, "HSE06, relaxed": 5.1}, "range_in_decades": 0.5, "H's_rate_over_D's": 1.2}, "400 °C": {"prefactor_THz": 1.4, "log10_of_the_rate_per_second": {"r²SCAN": 6.3, "HSE06": 6.6, "DD-PBE0": 6.7, "HISS": 6.7, "HSE06, relaxed": 6.7}, "range_in_decades": 0.4, "H's_rate_over_D's": 1.3}}}]}], "note_on_the_runs": "A run of rough relaxations has up to four, with the time of all and the steps of the longest.", "run_times": ["rough r²SCAN relaxations of a search, in our DFT code, 9 runs (176 atoms): 136 to 618 s each on 8 vCPUs (AMD EPYC, Intel Xeon).", "rough r²SCAN bands, with their saddles and descents, in our DFT code, 29 runs (176 atoms): 119 to 2,995 s each on 8 vCPUs (AMD EPYC).", "r²SCAN saddle search and single point, in our DFT code, 3 runs (176 atoms): 213 to 407 s each on 8 vCPUs (AMD EPYC, Intel Xeon).", "single points in HSE06, DD-PBE0, HISS, with the search for lower states, in our DFT code, 4 runs (176 atoms): 647 to 1,517 s each on 16 vCPUs (AMD EPYC, Intel Xeon).", "HSE06 saddle search and single point, in our DFT code, 2 runs (176 atoms): 1,950 to 4,857 s each on 16 vCPUs (AMD EPYC, Intel Xeon).", "r²SCAN relaxation and single point, in our DFT code, 3 runs (176 atoms): 177 to 324 s each on 8 vCPUs (AMD EPYC, Intel Xeon).", "single points in HSE06, DD-PBE0, HISS, with the search for lower states, in our DFT code, 2 runs (176 atoms): 43 to 44 s each on one H100.", "HSE06 relaxation and single point, in our DFT code, 3 runs (176 atoms): 1,079 to 1,260 s each on 16 vCPUs (Intel Xeon).", "the whole cell's rough r²SCAN force constants, by finite differences, in our DFT code, 4 runs (176 atoms): 12,414 to 13,458 s each on 4 vCPUs (AMD EPYC).", "HSE06 saddle search and single point, in our DFT code (176 atoms): 55 s on one H100."]}